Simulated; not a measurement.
{"subject": "Segregation of Ta to the Σ3 (112)[1-10] symmetric tilt boundary of Ir (fcc)", "series": ["Guests at the Σ3 (112)[1-10] symmetric tilt boundary of Ir (fcc), in which the guest changes", "Ta at the grain boundaries of Ir (fcc), in which the boundary changes", "Ta at the Σ3 (112)[1-10] symmetric tilt boundary of fcc metals, in which the host changes"], "method": "Plane-wave PAW r²SCAN, at a cutoff of 570 eV, with no spin–orbit coupling, zero-point energy or entropy. The periodic cell has 128 sites and one guest for every 0.72 nm² of the boundary, 8.6 Å from its images. Its size is fixed, and its second boundary, whose atoms are held, is 12.8 Å away. The learned potential PET-MAD proposed forms at the boundary from 20 starts. r²SCAN relaxed 6 of those forms, mostly the likeliest to be lowest. The perfect crystal, in a cell of 108 sites, was searched likewise. The starts had the guest both on sites and in holes, and an atom that it replaces goes to the perfect crystal. One of the forms at the boundary came instead from our search for this guest's hops. A guest beside a vacancy wasn't tried, and a large one may lie lower there. Relaxations ran to 0.015 eV/Å, looser than the program's default, on 5 k-points with a Gaussian smearing of 0.25 eV. Each energy is a single point on 31 k-points, at a smearing of 0.15 eV, with a search for lower electronic states, extrapolated to no smearing. In those the program solves a few k-points and interpolates to the rest, which isn't its default, and the search's trials take a coarser mesh. The other cells' meshes are about as dense. The other methods are such single points on r²SCAN's lowest structures, scaled to their own volume of Ir: PBEsol (330 eV, lengths × 0.9959) and RPBE (330 eV, lengths × 1.011). Neighbours are an element's atoms up to 1.25 times as far as its nearest. A segregation energy is a form's energy less that of the guest's lowest form in the perfect crystal, so a negative one means that the boundary binds it. Whether the guest would dissolve or precipitate isn't tested.", "known_errors": "In our tests on 14 cases in metals, twice the area moved the lowest segregation energy by 0.04 eV on average (6% of the mean size, and at most 0.20 eV), and the change in the work of separation by 0.05 eV on average (5% of the mean size, and at most 0.39 eV). Harder searches on other potentials found a form over 0.05 eV lower, in the bulk or at the boundary, in none of 40 random cases, and on the faces in 1 of 40.", "lab_check": "This sort missed its lab check, of segregation energies in metals. Differences between guests' enthalpies in one metal were off by 0.43 eV, or 139% of their measured size. The median of three of our higher-energy boundaries stood for a polycrystal. Ours is the lowest site's energy at 0 K, while a measurement is made hot, and averages over many sites.", "clean_boundary": {"method": "r²SCAN", "crystal": "fcc", "sigma": 3, "disorientation_deg": 60.0, "energy_J_m2": 0.97, "excess_volume_A": 0.23, "work_of_separation_J_m2": 4.98, "roomiest_hole_radius_A": 2.07, "roomiest_hole_radius_in_the_bulk_A": 1.92, "repeat_in_coincidence_cells": 1, "found_by": "A search of 2,336 trials on interatomic potentials, ranked by the learned PET-MAD, varied the grains' slide, the boundary's number of atoms and its repeat, at the crystal's composition. r²SCAN relaxed the lowest candidates, and this is the lowest of those that ended soundly, or the simplest that ties with it."}, "in_the_perfect_crystal": [{"form": "in place of Ir", "r²SCAN": {"site_without_the_guest": {"neighbours": "12 Ir at a mean 2.72 Å", "Voronoi_volume_A3": 14.2}, "guest_to_neighbours_A": {"Ir": [2.72, 2.72, 2.72, 2.72, 2.72, 2.72, 2.72, 2.72, 2.72, 2.72, 2.72, 2.72]}, "guest_Voronoi_volume_A3": 14.2, "largest_move_of_the_host_A": 0.03, "guest_Bader_charge_e": 1.77}}], "at_the_boundary": [{"form": "in place of Ir, 4.4 Å from the plane", "such_places_per_nm2": 11.05, "r²SCAN": {"site_without_the_guest": {"neighbours": "12 Ir at a mean 2.72 Å", "Voronoi_volume_A3": 14.3}, "guest_to_neighbours_A": {"Ir": [2.68, 2.68, 2.69, 2.71, 2.71, 2.73, 2.73, 2.74, 2.74, 2.76, 2.77, 2.79]}, "guest_Voronoi_volume_A3": 14.4, "largest_move_of_the_host_A": 0.04, "guest_Bader_charge_e": 1.77, "segregation_energy_eV": -0.1}}, {"form": "in place of Ir, 3.7 Å from the plane", "such_places_per_nm2": 11.05, "r²SCAN": {"site_without_the_guest": {"neighbours": "12 Ir at a mean 2.72 Å", "Voronoi_volume_A3": 14.2}, "guest_to_neighbours_A": {"Ir": [2.69, 2.69, 2.69, 2.69, 2.71, 2.72, 2.72, 2.72, 2.73, 2.75, 2.75, 2.78]}, "guest_Voronoi_volume_A3": 14.2, "largest_move_of_the_host_A": 0.04, "guest_Bader_charge_e": 1.76, "segregation_energy_eV": 0.17}}, {"form": "in place of Ir, 2.8 Å from the plane (the tightest site)", "such_places_per_nm2": 11.05, "r²SCAN": {"site_without_the_guest": {"neighbours": "12 Ir at a mean 2.71 Å", "Voronoi_volume_A3": 14.1}, "guest_to_neighbours_A": {"Ir": [2.67, 2.68, 2.68, 2.7, 2.71, 2.71, 2.72, 2.72, 2.76, 2.76, 2.76, 2.76]}, "guest_Voronoi_volume_A3": 14.2, "largest_move_of_the_host_A": 0.06, "guest_Bader_charge_e": 1.75, "segregation_energy_eV": 0.18}}, {"form": "in place of Ir, 1.4 Å from the plane", "such_places_per_nm2": 11.05, "r²SCAN": {"site_without_the_guest": {"neighbours": "11 Ir at a mean 2.68 Å", "Voronoi_volume_A3": 14.3}, "guest_to_neighbours_A": {"Ir": [2.62, 2.62, 2.67, 2.67, 2.7, 2.72, 2.72, 2.74, 2.74, 2.77, 2.77]}, "guest_Voronoi_volume_A3": 14.7, "largest_move_of_the_host_A": 0.07, "guest_Bader_charge_e": 1.75, "segregation_energy_eV": 0.22}}, {"form": "in place of Ir, 2.0 Å from the plane (the roomiest site)", "such_places_per_nm2": 11.05, "r²SCAN": {"site_without_the_guest": {"neighbours": "11 Ir at a mean 2.73 Å", "Voronoi_volume_A3": 15.3}, "guest_to_neighbours_A": {"Ir": [2.66, 2.71, 2.72, 2.72, 2.72, 2.74, 2.74, 2.75, 2.83, 2.83, 2.92]}, "guest_Voronoi_volume_A3": 15.7, "largest_move_of_the_host_A": 0.11, "guest_Bader_charge_e": 1.77, "segregation_energy_eV": 0.23}}, {"form": "in place of Ir, 0.5 Å from the plane", "such_places_per_nm2": 11.05, "r²SCAN": {"site_without_the_guest": {"neighbours": "10 Ir at a mean 2.69 Å", "Voronoi_volume_A3": 15.2}, "guest_to_neighbours_A": {"Ir": [2.63, 2.63, 2.7, 2.7, 2.71, 2.72, 2.73, 2.74, 2.74, 2.78]}, "guest_Voronoi_volume_A3": 15.5, "largest_move_of_the_host_A": 0.07, "guest_Bader_charge_e": 1.76, "segregation_energy_eV": 0.3}}], "lowest_form": {"segregation_energy_eV": {"r²SCAN": -0.1, "PBEsol": -0.1, "RPBE": -0.09}, "agreement": "The methods agree on the sign. In r²SCAN, PBEsol and RPBE the boundary binds the guest. They span 0.01 eV, or 10% of the largest."}, "cohesion": {"method": "The cell is parted at the weakest cut that was found for the clean boundary (others may be as weak) by 13 Å of vacuum, with a dipole correction, and relaxed. The change in the work of separation is the guest's energy on the faces less that in its lowest form at the boundary (Rice and Wang's measure), so a positive one strengthens it and a negative one embrittles it. This is ideal brittle parting, with no plasticity, and it matters only as far as the guest gathers there. r²SCAN relaxed 3 of the potential's forms on the faces.", "lab_check": "This sort passed its lab check, of the sign of a guest's effect on cohesion in metals. Most of those measurements are loose, and the size of the change is unchecked.", "with_the_guest_in_its_lowest_form_on_or_just_under_either_face": {"form": "in place of Ir, 2.1 Å beneath the outermost plane of a face", "r²SCAN": {"site_without_the_guest": {"neighbours": "12 Ir at a mean 2.70 Å", "Voronoi_volume_A3": 13.9}, "guest_to_neighbours_A": {"Ir": [2.58, 2.58, 2.68, 2.71, 2.71, 2.72, 2.74, 2.74, 2.76, 2.76, 2.76, 2.76]}, "guest_Voronoi_volume_A3": 14.0, "largest_move_of_the_host_A": 0.06, "guest_Bader_charge_e": 1.8, "change_in_work_function_eV": -0.09, "segregation_energy_eV": -0.23}, "change_in_work_of_separation_eV_per_guest": {"r²SCAN": -0.13, "PBEsol": -0.12, "RPBE": -0.12}, "at_this_coverage": {"r²SCAN": {"J_m2": -0.03, "percent_of_the_clean_work": -0.6}}, "agreement": "The methods agree on the sign. In r²SCAN, PBEsol and RPBE it lowers the work of separation of the boundary. They span 0.01 eV, or 8% of the largest."}, "with_the_guest_left_where_that_cut_finds_it": "That cut misses the guest, which stays 3.7 Å under a face."}, "structure": {"about": "The lowest form at the boundary, relaxed in r²SCAN, in Å, from the guest outwards. The boundary is normal to z.", "cell": [[5.438, 6.66, 0.0], [-5.438, 6.66, 0.0], [0.0, 0.0, 25.569]], "atoms": "Ta 0.00 0.00 0.00; Ir -1.37 -2.21 0.64; Ir 1.37 -2.22 0.64; Ir 0.00 2.22 1.51; Ir 2.71 0.01 -0.05; Ir -2.71 0.01 -0.05; Ir -1.39 0.04 2.35; Ir 1.39 0.04 2.35; Ir 1.36 2.22 -0.87; Ir -1.36 2.22 -0.87; Ir 1.36 0.01 -2.41; Ir -1.36 0.01 -2.41; Ir 0.00 -2.22 -1.69; Ir 0.00 -2.20 2.97; Ir 2.70 2.20 1.51; Ir -2.71 2.20 1.51; Ir -2.70 -2.20 -1.70; Ir 2.70 -2.20 -1.70; Ir 0.00 2.21 -3.22; Ir 2.72 -2.22 2.97; Ir -2.73 -2.21 2.97; Ir 1.35 2.29 3.82; Ir -1.36 2.29 3.82; Ir 0.00 -4.43 1.50; Ir -1.36 4.45 0.65; Ir 1.36 4.45 0.65; Ir 4.08 0.03 2.34; Ir -4.09 0.03 2.34; Ir 1.36 -4.44 -0.87; Ir -1.36 -4.44 -0.87; Ir 4.08 0.01 -2.41; Ir -4.08 0.01 -2.41; Ir 0.00 -0.01 -4.74; Ir 0.00 4.43 -1.69; Ir -2.72 2.22 -3.22; Ir 2.72 2.22 -3.22; Ir -1.35 -2.23 -4.05; Ir 1.36 -2.23 -4.05; Ir 1.35 -1.07 4.89; Ir -1.36 -1.07 4.89; Ir 0.00 4.47 2.99; Ir 2.73 -0.01 -4.77; Ir -2.73 -0.01 -4.77; Ir 0.00 -4.46 -3.23; Ir 0.00 1.11 5.72; Ir 1.36 -4.38 3.80; Ir -1.36 -4.38 3.80; Ir -1.36 4.43 -4.04; Ir 1.36 4.43 -4.05; Ir -1.36 2.21 -5.60; Ir 1.36 2.21 -5.60; Ir 2.72 1.11 5.72; Ir -2.72 1.11 5.72; Ir 4.07 -1.06 4.90; Ir -4.08 -1.06 4.89; Ir 0.00 -6.65 -0.05; Ir 0.00 -2.25 -6.43; Ir -1.36 -0.01 -7.07; Ir 1.36 -0.01 -7.07; Ir -1.35 -4.44 -5.60; Ir 1.36 -4.44 -5.60; Ir 0.00 -1.12 7.20; Ir 1.36 -3.32 6.36; Ir -1.36 -3.32 6.36; Ir 1.36 3.35 6.36; Ir -1.36 3.35 6.36; Ir -2.72 -2.25 -6.43; Ir 2.72 -2.25 -6.43; Ir 2.72 -1.12 7.19; Ir -2.72 -1.12 7.19; Ir 0.00 4.41 -6.43; Ir 0.00 -5.55 5.71; Ir -4.08 -0.01 -7.07; Ir 4.08 -0.01 -7.07; Ir 0.00 6.65 -4.74; Ir 0.00 2.16 -7.90; Ir -1.36 1.11 8.04; Ir 1.36 1.11 8.04; Ir -2.72 2.16 -7.90; Ir 2.72 2.16 -7.90; Ir 0.00 -1.17 -8.98; Ir 0.00 5.55 7.19; Ir -4.08 1.11 8.04; Ir 4.08 1.11 8.04; Ir 0.00 -4.50 -7.90; Ir 0.00 3.33 8.74; Ir 0.00 -3.33 8.75; Ir -2.72 -1.17 -8.98; Ir 2.72 -1.17 -8.98; Ir 1.36 -1.12 9.56; Ir -1.36 -1.12 9.56; Ir 2.72 3.33 8.74; Ir 2.72 -3.33 8.74; Ir 0.00 1.10 10.38; Ir -1.36 3.32 -9.82; Ir 1.36 3.32 -9.82; Ir -1.36 -3.34 -9.82; Ir -4.08 -1.12 9.56; Ir 4.08 -1.12 9.56; Ir 1.36 -3.34 -9.82; Ir 0.00 1.08 -10.45; Ir 0.00 5.49 -8.98; Ir -2.72 1.09 10.38; Ir 2.72 1.09 10.38; Ir -2.72 1.08 -10.45; Ir 2.72 1.08 -10.45; Ir -1.36 -1.12 -11.28; Ir 1.36 -1.12 -11.28; Ir -1.36 -3.33 11.10; Ir 1.36 -3.33 11.10; Ir 1.36 3.33 11.10; Ir -1.36 3.33 11.10; Ir 0.00 -5.56 10.38; Ir 0.00 -5.58 -10.45; Ir 0.00 -1.12 11.91; Ir -4.08 -1.12 -11.28; Ir 4.08 -1.12 -11.28; Ir 2.72 -1.12 11.91; Ir -2.72 -1.12 11.91; Ir 0.00 3.31 -12.14; Ir 0.00 -3.35 -12.14; Ir 1.36 1.10 12.73; Ir -1.36 1.10 12.73; Ir -2.72 3.31 -12.14; Ir 2.72 3.31 -12.14; Ir 0.00 5.54 11.91; Ir -4.08 1.10 12.73; Ir 4.08 1.10 12.73"}, "run_times": ["relaxations with the learned potential PET-MAD, which propose the guest's sites, 3 runs (108 to 128 atoms): 82 to 205 s each on 16 vCPUs (AMD EPYC).", "r²SCAN relaxation, 4 runs (108 to 109 atoms): 135 to 554 s each on 8 vCPUs (AMD EPYC).", "r²SCAN single point, with a search for lower electronic states, in the DFT code, 6 runs (108 to 128 atoms): 302 to 1,678 s each on 16 vCPUs (AMD EPYC, Intel Xeon).", "r²SCAN single point, with a search for lower electronic states, in the DFT code, 3 runs (108 to 128 atoms): 43 to 75 s each on one H200.", "PBEsol stresses of the perfect crystal, for its lattice, in the DFT code (1 atoms): 5 s on 16 vCPUs (AMD EPYC).", "PBEsol single point, with a search for lower electronic states, in the DFT code, 2 runs (108 atoms): 139 to 247 s each on 8 vCPUs (AMD EPYC).", "RPBE stresses of the perfect crystal, for its lattice, in the DFT code (1 atoms): 5 s on 16 vCPUs (AMD EPYC).", "RPBE single point, with a search for lower electronic states, in the DFT code, 2 runs (108 atoms): 145 to 292 s each on 8 vCPUs (AMD EPYC).", "r²SCAN relaxation (128 atoms): 15 s on one H200.", "r²SCAN relaxation, 9 runs (128 atoms): 240 to 778 s each on 16 vCPUs (AMD EPYC, Intel Xeon).", "r²SCAN relaxation, 3 runs (128 atoms): 13 to 19 s each on one H100.", "r²SCAN single point, with a search for lower electronic states, in the DFT code, 3 runs (128 atoms): 58 to 93 s each on one H100.", "PBEsol single point, with a search for lower electronic states, in the DFT code, 3 runs (128 atoms): 20 to 28 s each on one H100.", "PBEsol single point, with a search for lower electronic states, in the DFT code, 2 runs (128 atoms): 24 to 28 s each on one H200.", "RPBE single point, with a search for lower electronic states, in the DFT code, 3 runs (128 atoms): 21 to 43 s each on one H100.", "RPBE single point, with a search for lower electronic states, in the DFT code, 2 runs (128 atoms): 25 to 26 s each on one H200.", "r²SCAN single point, with a search for lower electronic states, in the DFT code, in which at least one calculation stopped for want of memory: 125 s on 16 vCPUs (Intel Xeon)."]}